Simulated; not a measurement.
{"series": "Substitutional V at the 1/2⟨111⟩ screw dislocation in bcc elements", "what_changes": "the host", "about": "These values are gathered from the members' own records, and the series may have further members that aren't given here. A pair of members is compared in the methods that have both. The methods disagree on it if two put it in opposite orders, each by more than any stated margin, and it's otherwise too close to tell if one is within that margin. Signs are counted likewise. A percentage is null where the mean size is within the margin. Agreement between methods doesn't show that they're right.", "quantities": [{"quantity": "the binding energy at the best place found, in eV (positive for attraction)", "methods_and_checks": ["Plane-wave PAW DFT, on periodic arrays of dislocations 1 to 4 nm apart. PBEsol relaxed the structures, or RPBE those of Fe, Co and Ni, and the other methods are single points. This kind of calculation narrowly missed its check against measurements. r²SCAN gave 9 of 13 bindings within a factor of 1.5 (median error 18%), while H in Al, N in Fe, O in Ta and Ag in Al were 36 to 70% too weak. Differences between like cases had 13 of 16 signs right, but a median error of 53%, where 50% was allowed. That covers only the hosts Al, Fe, Ni, Cu, Ag, Ta and W."], "members": [{"member": "Nb", "note": "Its record lists doubts.", "PBEsol": 0.04, "r²SCAN": -0.02, "RPBE": 0.04}, {"member": "Mo", "note": "Its record lists doubts.", "PBEsol": 0.02, "r²SCAN": 0.04, "RPBE": 0.03}, {"member": "Ta", "PBEsol": 0.08, "r²SCAN": 0.06, "RPBE": 0.08}, {"member": "W", "PBEsol": 0.04, "r²SCAN": 0.05, "RPBE": 0.04}], "agreement": {"margin": 0.03, "all methods": {"on_each_member's_sign": {"agree": 2, "disagree": 0, "too_close_to_tell": 2}, "on_each_pair's_order": {"agree": 1, "disagree": 0, "too_close_to_tell": 5}}, "r²SCAN against PBEsol": {"on_each_member's_sign": {"agree": 2, "disagree": 0, "too_close_to_tell": 2}, "on_each_pair's_order": {"agree": 1, "disagree": 0, "too_close_to_tell": 5}, "mean_difference": -0.0125, "mean_absolute_difference_as_percent_of_the_mean_size": 61.1, "mean_absolute_difference_in_changes_between_members_as_percent_of_their_mean_size": null}, "RPBE against PBEsol": {"on_each_member's_sign": {"agree": 3, "disagree": 0, "too_close_to_tell": 1}, "on_each_pair's_order": {"agree": 3, "disagree": 0, "too_close_to_tell": 3}, "mean_difference": 0.0025, "mean_absolute_difference_as_percent_of_the_mean_size": 5.6, "mean_absolute_difference_in_changes_between_members_as_percent_of_their_mean_size": null}}}]}